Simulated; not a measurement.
{"series": "Thermal ALD on Rh(111) from Rh(C2H4)2Cp", "what_changes": "the co-reactant", "about": "These values are gathered from the members' own records, and the series may have further members that aren't given here. A pair of members is compared in the methods that have both. The methods disagree on it if two put it in opposite orders, each by more than any stated margin, and it's otherwise too close to tell if one is within that margin. Signs are counted likewise. A percentage is null where the mean size is within the margin. Agreement between methods doesn't show that they're right.", "quantities": [{"quantity": "the lowest temperature at which the film grows, limited or not, in K", "methods_and_checks": ["Our own mean-field simulations of thermal ALD on one face of the film, every 25 °C from 50 to 650 °C, with rate constants from plane-wave DFT: rev-vdW-DF2's structures and vibrations, and each functional's single points. Doses are 10 Pa of the precursor for 2 s and 100 Pa of each co-reactant for 10 s. optB88-vdW is close kin to rev-vdW-DF2, and RPBE has no dispersion, which can give a molecule a false barrier to landing. The model has only the film's own surface and buries free carbon only where a quantity says so, so it can miss the decomposition that ends a real window. It assumes that by-products never return, so that an uphill cycle can run, that a dose of Si or B limits itself, and that just one layer of a compound film can react in a cycle, and mixes freely. It also assumes that H and a co-reactant's own species don't crowd the precursor's, though in DFT's layers they do. Many windows rest on that, so a note gives rev-vdW-DF2's value with shared crowding where it differs. Each cycle has its own list of steps, whose choice can change a carbon-bearing precursor's growth hundreds of times, and decide whether there is any. A full layer can jam, since a step's products need their whole size in it, which can give a false lack of growth. Growth can be very sensitive to those sizes: making one residue 7% smaller cut one cycle's a hundredfold, and giving fragments that differ only in H their own sizes, in place of one, moved some onsets by over 200 K, in several functionals alike. Growth counts as the film's where it's near its composition, the precursor doesn't go on depositing with its residues, and no one foreign solid stays favoured, with over one atom a nm² of its foreign elements on the face, through all the doses (in unlimited growth, the precursor's) of the last cycle, or of most of the last ones where they swing. One usually is after some dose, so a real film may be impure. Growth doesn't count as self-limited where a longer dose of the precursor, or of a co-reactant with Al or Zn, was found to raise the deposit steeply, to several layers. All four functionals put every checked deposition from a halide, a carbonyl or RuO4 too far uphill, by about half of its enthalpy's mean size, so a lack of growth, or etching, may be false even where they agree. This model missed our pass mark against published processes (70% of each outcome right, and temperatures within 50 K, better than guessing their median and 75% in order). So did an earlier version, whose cases guided its changes. It ran at its own doses, on flat faces, and is fitted to no case, but wasn't built blind to any. Growth counted, self-limited or not, at any temperature that the paper tried, unless one foreign solid stayed favoured. The figures are rev-vdW-DF2's. Its new cases are too few for a pass. Of 6 processes that grew the metal, it grew it in 3, but all of those are just old cases with one more dose. In 6 that grew an oxide or a nitride, it grew no metal, but nothing else either. For 7 precursors, its temperatures of decomposition were a mean 219 K from the published ones (42% of the absolute temperature; +162 K with its sign), or 120 K (23%; +40 K) if their carbon can become graphite, against 85 K for guessing their median. Many of the published ones are only upper bounds, and one is disputed. On the old cases, which are no test of the changes, it grew the metal in 19 of the 24 that did (RPBE in 4, and rev-vdW-DF2 in 2 if every adsorbate crowds every other), and wrongly in 3 of the 11 that didn't. It was off by 78 K (16%; +58 K) in 18 lowest reported temperatures of growth, against 47 K for guessing, and by 267 K (50%; +255 K) in 8 of decomposition, or 126 K (24%; +37 K) with graphite, against 86 K. Temperatures outside 50 to 650 °C count as those ends, and without graphite 9 of the 15 precursors didn't decompose below 650 °C. Most of the processes that grew the metal burn the ligands of Ru, Rh or Ir, and none confirms the model's growth from a chloride, or of a silicide or an aluminide. The model also missed our pass mark on published processes for Co, Cu, Ni, Pt, W and four nitrides, with no silicide or aluminide among them. They were listed beforehand, but the model was then changed after runs on closely related cycles, and a few weren't calculated. In rev-vdW-DF2 it grew the metal in 13 of 15 that did (7 if every adsorbate crowds every other, and 4 in RPBE), though two of those were only a Cu precursor's own decomposition. The count stayed at 13 until more of nitrogen's steps were added, which made it 14, but that came after these results had been seen, so the gain is no test. It grew the metal in just 2 of 12 more that had been set aside as poorer tests. It grew a conducting nitride in 2 of 10 that did, and only from 450 °C. Of 28 that gave an oxide, another nitride or nothing, it wrongly grew the conductor in 11 (4 with that crowding), and nothing in 14. With O₂ or O₃ as the only co-reactant, all 12 processes of Co, Cu, Ni and W really gave oxides, but it gave the metal in 7. It was off by a mean 122 K (23% of the absolute temperature; +89 K with its sign) in 11 lowest reported temperatures of growth, most of all on the nitrides, against 79 K for guessing their median. In 11 temperatures of decomposition, many only bounds and none on Cu or Ni, it was off by 264 K (51%; +264 K), or 135 K (26%; +84 K) with graphite, against 66 K. Those figures count as 650 °C the 2 that didn't grow below that, and the 7 that didn't decompose (1 with graphite)."], "members": [{"member": "(CH3)2NNH2", "note": "None up to 923 K in rev-vdW-DF2, r²SCAN+rVV10, optB88-vdW and RPBE. With shared crowding, 748 K. The cycles already deposit from 748 K in rev-vdW-DF2 (solid C), 798 K in r²SCAN+rVV10 (solid C) and 698 K in optB88-vdW (solid C), and only the favouring of that solid keeps this from counting. How much of it would form wasn't calculated. The precursor's carbon has no sink in the model's main runs, so any that stays shuts the face, and limits the growth by assumption. A lack of deposition by the precursor alone, or a window's upper end, is therefore no sign that it's stable. In the other limit, if its carbon can also become graphite with no barrier, which may be too easy, the precursor alone first goes on depositing at 350 °C in rev-vdW-DF2. Only bare C atoms and chains become graphite, so any other fragments can jam the face, and delay that by over 100 K."}, {"member": "(CH3)3CNH2", "note": "None up to 923 K in rev-vdW-DF2, r²SCAN+rVV10, optB88-vdW and RPBE. The cycles already deposit from 923 K in optB88-vdW (solid C), and only the favouring of that solid keeps this from counting. How much of it would form wasn't calculated. The precursor's carbon has no sink in the model's main runs, so any that stays shuts the face, and limits the growth by assumption. A lack of deposition by the precursor alone, or a window's upper end, is therefore no sign that it's stable. In the other limit, if its carbon can also become graphite with no barrier, which may be too easy, the precursor alone first goes on depositing at 350 °C in rev-vdW-DF2. Only bare C atoms and chains become graphite, so any other fragments can jam the face, and delay that by over 100 K."}, {"member": "CH3CH(CH3)OH", "note": "None up to 923 K in rev-vdW-DF2, r²SCAN+rVV10, optB88-vdW and RPBE. The cycles already deposit from 898 K in optB88-vdW (solid C), and only the favouring of that solid keeps this from counting. How much of it would form wasn't calculated. The precursor's carbon has no sink in the model's main runs, so any that stays shuts the face, and limits the growth by assumption. A lack of deposition by the precursor alone, or a window's upper end, is therefore no sign that it's stable. In the other limit, if its carbon can also become graphite with no barrier, which may be too easy, the precursor alone first goes on depositing at 350 °C in rev-vdW-DF2. Only bare C atoms and chains become graphite, so any other fragments can jam the face, and delay that by over 100 K."}, {"member": "CH3CH2I and then H2", "note": "None up to 923 K in RPBE. With shared crowding, 598 K. The cycles already deposit from 498 K in rev-vdW-DF2 (solid C) and 473 K in optB88-vdW (solid C), and only the favouring of that solid keeps this from counting. How much of it would form wasn't calculated. At 350 °C rev-vdW-DF2 favours solid C after Rh(C2H4)2Cp, by 0.92 eV an atom; and C after CH3CH2I, by 0.84 eV an atom. The model keeps such atoms on top, for another dose to remove, so a real film may be less pure, or that solid. The precursor's carbon has no sink in the model's main runs, so any that stays shuts the face, and limits the growth by assumption. A lack of deposition by the precursor alone, or a window's upper end, is therefore no sign that it's stable. In the other limit, if its carbon can also become graphite with no barrier, which may be too easy, the precursor alone first goes on depositing at 350 °C in rev-vdW-DF2. Only bare C atoms and chains become graphite, so any other fragments can jam the face, and delay that by over 100 K. At 200 °C in r²SCAN+rVV10 the cycles don't settle, but swing, and their mean is given. Such swings need the model's uniform layer, and may not be real.", "rev-vdW-DF2": 573.0, "r²SCAN+rVV10": 473.0, "optB88-vdW": 573.0}, {"member": "CH3CH2OH", "note": "None up to 923 K in rev-vdW-DF2, r²SCAN+rVV10, optB88-vdW and RPBE. The cycles already deposit from 898 K in optB88-vdW (solid C), and only the favouring of that solid keeps this from counting. How much of it would form wasn't calculated. The precursor's carbon has no sink in the model's main runs, so any that stays shuts the face, and limits the growth by assumption. A lack of deposition by the precursor alone, or a window's upper end, is therefore no sign that it's stable. In the other limit, if its carbon can also become graphite with no barrier, which may be too easy, the precursor alone first goes on depositing at 350 °C in rev-vdW-DF2. Only bare C atoms and chains become graphite, so any other fragments can jam the face, and delay that by over 100 K."}, {"member": "CH3OH", "note": "None up to 923 K in rev-vdW-DF2, r²SCAN+rVV10, optB88-vdW and RPBE. The cycles already deposit from 923 K in rev-vdW-DF2 (solid C) and 873 K in optB88-vdW (solid C), and only the favouring of that solid keeps this from counting. How much of it would form wasn't calculated. The precursor's carbon has no sink in the model's main runs, so any that stays shuts the face, and limits the growth by assumption. A lack of deposition by the precursor alone, or a window's upper end, is therefore no sign that it's stable. In the other limit, if its carbon can also become graphite with no barrier, which may be too easy, the precursor alone first goes on depositing at 350 °C in rev-vdW-DF2. Only bare C atoms and chains become graphite, so any other fragments can jam the face, and delay that by over 100 K."}, {"member": "H2", "note": "None up to 923 K in RPBE. With shared crowding, 598 K. The cycles already deposit from 498 K in rev-vdW-DF2 (solid C) and 473 K in optB88-vdW (solid C), and only the favouring of that solid keeps this from counting. How much of it would form wasn't calculated. At 350 °C rev-vdW-DF2 favours solid C after Rh(C2H4)2Cp, by 0.92 eV an atom. The model keeps such atoms on top, for another dose to remove, so a real film may be less pure, or that solid. The precursor's carbon has no sink in the model's main runs, so any that stays shuts the face, and limits the growth by assumption. A lack of deposition by the precursor alone, or a window's upper end, is therefore no sign that it's stable. In the other limit, if its carbon can also become graphite with no barrier, which may be too easy, the precursor alone first goes on depositing at 350 °C in rev-vdW-DF2. Only bare C atoms and chains become graphite, so any other fragments can jam the face, and delay that by over 100 K. At 200 °C in r²SCAN+rVV10 the cycles don't settle, but swing, and their mean is given. Such swings need the model's uniform layer, and may not be real.", "rev-vdW-DF2": 573.0, "r²SCAN+rVV10": 473.0, "optB88-vdW": 573.0}, {"member": "H2O", "note": "None up to 923 K in RPBE. With shared crowding, 723 K. The cycles already deposit from 623 K in rev-vdW-DF2 (solid C), 648 K in r²SCAN+rVV10 (solid C) and 623 K in optB88-vdW (solid C), and only the favouring of that solid keeps this from counting. How much of it would form wasn't calculated. At 400 °C rev-vdW-DF2 favours solid C after Rh(C2H4)2Cp, by 0.82 eV an atom. The model keeps such atoms on top, for another dose to remove, so a real film may be less pure, or that solid. The precursor's carbon has no sink in the model's main runs, so any that stays shuts the face, and limits the growth by assumption. A lack of deposition by the precursor alone, or a window's upper end, is therefore no sign that it's stable. In the other limit, if its carbon can also become graphite with no barrier, which may be too easy, the precursor alone first goes on depositing at 350 °C in rev-vdW-DF2. Only bare C atoms and chains become graphite, so any other fragments can jam the face, and delay that by over 100 K. At 350 °C in rev-vdW-DF2; 375 °C in r²SCAN+rVV10 the cycles don't settle, but swing, and their mean is given. Such swings need the model's uniform layer, and may not be real.", "rev-vdW-DF2": 648.0, "r²SCAN+rVV10": 673.0, "optB88-vdW": 648.0}, {"member": "H2O2", "note": "None up to 923 K in RPBE. With shared crowding, 723 K. The cycles already deposit from 423 K in rev-vdW-DF2 (solid C), 498 K in r²SCAN+rVV10 (solid C) and 398 K in optB88-vdW (solid C), and only the favouring of that solid keeps this from counting. How much of it would form wasn't calculated. At 300 °C rev-vdW-DF2 favours solid C after Rh(C2H4)2Cp, by 0.68 eV an atom; and RhO2 after H2O2, by 0.09 eV an atom. The model keeps such atoms on top, for another dose to remove, so a real film may be less pure, or that solid. Its outcome depends on steps whose tops weren't found. The precursor's carbon has no sink in the model's main runs, so any that stays shuts the face, and limits the growth by assumption. A lack of deposition by the precursor alone, or a window's upper end, is therefore no sign that it's stable. In the other limit, if its carbon can also become graphite with no barrier, which may be too easy, the precursor alone first goes on depositing at 350 °C in rev-vdW-DF2. Only bare C atoms and chains become graphite, so any other fragments can jam the face, and delay that by over 100 K.", "rev-vdW-DF2": 473.0, "r²SCAN+rVV10": 548.0, "optB88-vdW": 473.0}, {"member": "HCHO", "note": "None up to 923 K in rev-vdW-DF2, r²SCAN+rVV10, optB88-vdW and RPBE. The cycles already deposit from 873 K in optB88-vdW (solid C), and only the favouring of that solid keeps this from counting. How much of it would form wasn't calculated. The precursor's carbon has no sink in the model's main runs, so any that stays shuts the face, and limits the growth by assumption. A lack of deposition by the precursor alone, or a window's upper end, is therefore no sign that it's stable. In the other limit, if its carbon can also become graphite with no barrier, which may be too easy, the precursor alone first goes on depositing at 350 °C in rev-vdW-DF2. Only bare C atoms and chains become graphite, so any other fragments can jam the face, and delay that by over 100 K."}, {"member": "HCOOH", "note": "None up to 923 K in RPBE. With shared crowding, 698 K. The cycles already deposit from 673 K in rev-vdW-DF2 (solid C), 748 K in r²SCAN+rVV10 (solid C) and 673 K in optB88-vdW (solid C), and only the favouring of that solid keeps this from counting. How much of it would form wasn't calculated. The precursor's carbon has no sink in the model's main runs, so any that stays shuts the face, and limits the growth by assumption. A lack of deposition by the precursor alone, or a window's upper end, is therefore no sign that it's stable. In the other limit, if its carbon can also become graphite with no barrier, which may be too easy, the precursor alone first goes on depositing at 350 °C in rev-vdW-DF2. Only bare C atoms and chains become graphite, so any other fragments can jam the face, and delay that by over 100 K.", "rev-vdW-DF2": 723.0, "r²SCAN+rVV10": 773.0, "optB88-vdW": 698.0}, {"member": "HI and then H2", "note": "None up to 923 K in RPBE. With shared crowding, 623 K. The cycles already deposit from 498 K in rev-vdW-DF2 (solid C) and 473 K in optB88-vdW (solid C), and only the favouring of that solid keeps this from counting. How much of it would form wasn't calculated. At 350 °C rev-vdW-DF2 favours solid C after Rh(C2H4)2Cp, by 0.92 eV an atom; and C after HI, by 0.52 eV an atom. The model keeps such atoms on top, for another dose to remove, so a real film may be less pure, or that solid. The precursor's carbon has no sink in the model's main runs, so any that stays shuts the face, and limits the growth by assumption. A lack of deposition by the precursor alone, or a window's upper end, is therefore no sign that it's stable. In the other limit, if its carbon can also become graphite with no barrier, which may be too easy, the precursor alone first goes on depositing at 350 °C in rev-vdW-DF2. Only bare C atoms and chains become graphite, so any other fragments can jam the face, and delay that by over 100 K. At 200 °C in r²SCAN+rVV10 the cycles don't settle, but swing, and their mean is given. Such swings need the model's uniform layer, and may not be real.", "rev-vdW-DF2": 573.0, "r²SCAN+rVV10": 473.0, "optB88-vdW": 573.0}, {"member": "N2H4", "note": "None up to 923 K in RPBE. With shared crowding, 773 K. The cycles already deposit from 623 K in optB88-vdW (solid C), and only the favouring of that solid keeps this from counting. How much of it would form wasn't calculated. At 375 °C rev-vdW-DF2 favours solid C after Rh(C2H4)2Cp, by 0.81 eV an atom. The model keeps such atoms on top, for another dose to remove, so a real film may be less pure, or that solid. The precursor's carbon has no sink in the model's main runs, so any that stays shuts the face, and limits the growth by assumption. A lack of deposition by the precursor alone, or a window's upper end, is therefore no sign that it's stable. In the other limit, if its carbon can also become graphite with no barrier, which may be too easy, the precursor alone first goes on depositing at 350 °C in rev-vdW-DF2. Only bare C atoms and chains become graphite, so any other fragments can jam the face, and delay that by over 100 K. At 350 °C in optB88-vdW the cycles don't settle, but swing, and their mean is given. Such swings need the model's uniform layer, and may not be real.", "rev-vdW-DF2": 623.0, "r²SCAN+rVV10": 648.0, "optB88-vdW": 648.0}, {"member": "N2O", "note": "None up to 923 K in RPBE. With shared crowding, 598 K. The cycles already deposit from 473 K in rev-vdW-DF2 (solid C), 523 K in r²SCAN+rVV10 (solid C) and 423 K in optB88-vdW (solid C), and only the favouring of that solid keeps this from counting. How much of it would form wasn't calculated. At 350 °C rev-vdW-DF2 favours solid C after Rh(C2H4)2Cp, by 0.72 eV an atom; and RhO2 after N2O, by 0.07 eV an atom. The model keeps such atoms on top, for another dose to remove, so a real film may be less pure, or that solid. The precursor's carbon has no sink in the model's main runs, so any that stays shuts the face, and limits the growth by assumption. A lack of deposition by the precursor alone, or a window's upper end, is therefore no sign that it's stable. In the other limit, if its carbon can also become graphite with no barrier, which may be too easy, the precursor alone first goes on depositing at 350 °C in rev-vdW-DF2. Only bare C atoms and chains become graphite, so any other fragments can jam the face, and delay that by over 100 K.", "rev-vdW-DF2": 548.0, "r²SCAN+rVV10": 598.0, "optB88-vdW": 523.0}, {"member": "NH3", "note": "None up to 923 K in RPBE. With shared crowding, none. The cycles already deposit from 623 K in rev-vdW-DF2 (solid C), and only the favouring of that solid keeps this from counting. How much of it would form wasn't calculated. At 400 °C rev-vdW-DF2 favours solid C after Rh(C2H4)2Cp, by 0.85 eV an atom. The model keeps such atoms on top, for another dose to remove, so a real film may be less pure, or that solid. The precursor's carbon has no sink in the model's main runs, so any that stays shuts the face, and limits the growth by assumption. A lack of deposition by the precursor alone, or a window's upper end, is therefore no sign that it's stable. In the other limit, if its carbon can also become graphite with no barrier, which may be too easy, the precursor alone first goes on depositing at 350 °C in rev-vdW-DF2. Only bare C atoms and chains become graphite, so any other fragments can jam the face, and delay that by over 100 K. At 350 °C in rev-vdW-DF2 the cycles don't settle, but swing, and their mean is given. Such swings need the model's uniform layer, and may not be real.", "rev-vdW-DF2": 648.0, "r²SCAN+rVV10": 673.0, "optB88-vdW": 648.0}, {"member": "NH3 and then H2", "note": "None up to 923 K in RPBE. With shared crowding, 598 K. The cycles already deposit from 498 K in rev-vdW-DF2 (solid C) and 473 K in optB88-vdW (solid C), and only the favouring of that solid keeps this from counting. How much of it would form wasn't calculated. At 350 °C rev-vdW-DF2 favours solid C after Rh(C2H4)2Cp, by 0.92 eV an atom; and C after NH3, by 0.55 eV an atom. The model keeps such atoms on top, for another dose to remove, so a real film may be less pure, or that solid. The precursor's carbon has no sink in the model's main runs, so any that stays shuts the face, and limits the growth by assumption. A lack of deposition by the precursor alone, or a window's upper end, is therefore no sign that it's stable. In the other limit, if its carbon can also become graphite with no barrier, which may be too easy, the precursor alone first goes on depositing at 350 °C in rev-vdW-DF2. Only bare C atoms and chains become graphite, so any other fragments can jam the face, and delay that by over 100 K. At 200 °C in r²SCAN+rVV10 the cycles don't settle, but swing, and their mean is given. Such swings need the model's uniform layer, and may not be real.", "rev-vdW-DF2": 573.0, "r²SCAN+rVV10": 473.0, "optB88-vdW": 573.0}, {"member": "O2", "note": "None up to 923 K in RPBE. With shared crowding, 673 K. The cycles already deposit from 373 K in rev-vdW-DF2 (solid C), 448 K in r²SCAN+rVV10 (solid C) and 373 K in optB88-vdW (solid C), and only the favouring of that solid keeps this from counting. How much of it would form wasn't calculated. At 275 °C rev-vdW-DF2 favours solid C after Rh(C2H4)2Cp, by 0.69 eV an atom; and RhO2 after O2, by 0.39 eV an atom. The model keeps such atoms on top, for another dose to remove, so a real film may be less pure, or that solid. The precursor's carbon has no sink in the model's main runs, so any that stays shuts the face, and limits the growth by assumption. A lack of deposition by the precursor alone, or a window's upper end, is therefore no sign that it's stable. In the other limit, if its carbon can also become graphite with no barrier, which may be too easy, the precursor alone first goes on depositing at 350 °C in rev-vdW-DF2. Only bare C atoms and chains become graphite, so any other fragments can jam the face, and delay that by over 100 K. RhO2 leaves as fast as its vapour pressure in the model allows at 350 to 400 °C in RPBE. That rate is an upper bound, and the pressure can be several powers of ten off, so any etching, onset or end of growth there is unsure. Up to 400 °C the film is etched as RhO2 in only some functionals (375 to 400 °C in RPBE), so that may be their error. At 375 °C that gas's vapour pressure is about 1e-17 Pa in rev-vdW-DF2, 1e-23 Pa in r²SCAN+rVV10, 1e-18 Pa in optB88-vdW and 1e-5 Pa in RPBE.", "rev-vdW-DF2": 423.0, "r²SCAN+rVV10": 498.0, "optB88-vdW": 423.0}, {"member": "O2 and then CH3OH", "note": "None up to 923 K in RPBE. With shared crowding, 673 K. The cycles already deposit from 373 K in rev-vdW-DF2 (solid C), 423 K in r²SCAN+rVV10 (solid C) and 373 K in optB88-vdW (solid C), and only the favouring of that solid keeps this from counting. How much of it would form wasn't calculated. At 275 °C rev-vdW-DF2 favours solid C after Rh(C2H4)2Cp, by 0.77 eV an atom; and RhO2 after O2, by 0.39 eV an atom; and C after CH3OH, by 0.21 eV an atom. The model keeps such atoms on top, for another dose to remove, so a real film may be less pure, or that solid. Its outcome depends on steps whose tops weren't found. The precursor's carbon has no sink in the model's main runs, so any that stays shuts the face, and limits the growth by assumption. A lack of deposition by the precursor alone, or a window's upper end, is therefore no sign that it's stable. In the other limit, if its carbon can also become graphite with no barrier, which may be too easy, the precursor alone first goes on depositing at 350 °C in rev-vdW-DF2. Only bare C atoms and chains become graphite, so any other fragments can jam the face, and delay that by over 100 K. RhO2 leaves as fast as its vapour pressure in the model allows at 350 to 400 °C in RPBE. That rate is an upper bound, and the pressure can be several powers of ten off, so any etching, onset or end of growth there is unsure. Up to 400 °C the film is etched as RhO2 in only some functionals (375 to 400 °C in RPBE), so that may be their error. At 375 °C that gas's vapour pressure is about 1e-17 Pa in rev-vdW-DF2, 1e-23 Pa in r²SCAN+rVV10, 1e-18 Pa in optB88-vdW and 1e-5 Pa in RPBE.", "rev-vdW-DF2": 398.0, "r²SCAN+rVV10": 498.0, "optB88-vdW": 398.0}, {"member": "O2 and then H2", "note": "None up to 923 K in RPBE. With shared crowding, 548 K. At 250 °C rev-vdW-DF2 favours solid C after Rh(C2H4)2Cp, by 0.81 eV an atom; and RhO2 after O2, by 0.38 eV an atom. The model keeps such atoms on top, for another dose to remove, so a real film may be less pure, or that solid. The precursor's carbon has no sink in the model's main runs, so any that stays shuts the face, and limits the growth by assumption. A lack of deposition by the precursor alone, or a window's upper end, is therefore no sign that it's stable. In the other limit, if its carbon can also become graphite with no barrier, which may be too easy, the precursor alone first goes on depositing at 350 °C in rev-vdW-DF2. Only bare C atoms and chains become graphite, so any other fragments can jam the face, and delay that by over 100 K. RhO2 leaves as fast as its vapour pressure in the model allows at 350 to 400 °C in RPBE. That rate is an upper bound, and the pressure can be several powers of ten off, so any etching, onset or end of growth there is unsure. Up to 400 °C the film is etched as RhO2 in only some functionals (375 to 400 °C in RPBE), so that may be their error. At 375 °C that gas's vapour pressure is about 1e-17 Pa in rev-vdW-DF2, 1e-23 Pa in r²SCAN+rVV10, 1e-18 Pa in optB88-vdW and 1e-5 Pa in RPBE.", "rev-vdW-DF2": 373.0, "r²SCAN+rVV10": 398.0, "optB88-vdW": 373.0}, {"member": "O2 and then NH3", "note": "None up to 923 K in RPBE. With shared crowding, 648 K. The cycles already deposit from 398 K in rev-vdW-DF2 (solid C), 448 K in r²SCAN+rVV10 (solid C) and 373 K in optB88-vdW (solid C), and only the favouring of that solid keeps this from counting. How much of it would form wasn't calculated. At 275 °C rev-vdW-DF2 favours solid C after Rh(C2H4)2Cp, by 0.69 eV an atom; and RhO2 after O2, by 0.39 eV an atom; and RhO2 after NH3, by 0.39 eV an atom. The model keeps such atoms on top, for another dose to remove, so a real film may be less pure, or that solid. The precursor's carbon has no sink in the model's main runs, so any that stays shuts the face, and limits the growth by assumption. A lack of deposition by the precursor alone, or a window's upper end, is therefore no sign that it's stable. In the other limit, if its carbon can also become graphite with no barrier, which may be too easy, the precursor alone first goes on depositing at 350 °C in rev-vdW-DF2. Only bare C atoms and chains become graphite, so any other fragments can jam the face, and delay that by over 100 K. RhO2 leaves as fast as its vapour pressure in the model allows at 350 to 400 °C in RPBE. That rate is an upper bound, and the pressure can be several powers of ten off, so any etching, onset or end of growth there is unsure. Up to 400 °C the film is etched as RhO2 in only some functionals (375 to 400 °C in RPBE), so that may be their error. At 375 °C that gas's vapour pressure is about 1e-17 Pa in rev-vdW-DF2, 1e-23 Pa in r²SCAN+rVV10, 1e-18 Pa in optB88-vdW and 1e-5 Pa in RPBE.", "rev-vdW-DF2": 423.0, "r²SCAN+rVV10": 498.0, "optB88-vdW": 398.0}, {"member": "O3", "note": "None up to 923 K in RPBE. With shared crowding, 773 K. The cycles already deposit from 373 K in rev-vdW-DF2 (solid RhO2), 373 K in r²SCAN+rVV10 (solid RhO2) and 373 K in optB88-vdW (solid RhO2), and only the favouring of that solid keeps this from counting. How much of it would form wasn't calculated. At 275 °C rev-vdW-DF2 favours solid C after Rh(C2H4)2Cp, by 0.69 eV an atom; and RhO2 after O3, by 1.21 eV an atom. The model keeps such atoms on top, for another dose to remove, so a real film may be less pure, or that solid. Its outcome depends on steps whose tops weren't found. The precursor's carbon has no sink in the model's main runs, so any that stays shuts the face, and limits the growth by assumption. A lack of deposition by the precursor alone, or a window's upper end, is therefore no sign that it's stable. In the other limit, if its carbon can also become graphite with no barrier, which may be too easy, the precursor alone first goes on depositing at 350 °C in rev-vdW-DF2. Only bare C atoms and chains become graphite, so any other fragments can jam the face, and delay that by over 100 K. RhO2 leaves as fast as its vapour pressure in the model allows at 350 °C in RPBE. That rate is an upper bound, and the pressure can be several powers of ten off, so any etching, onset or end of growth there is unsure.", "rev-vdW-DF2": 423.0, "r²SCAN+rVV10": 473.0, "optB88-vdW": 423.0}, {"member": "O3 and then H2", "note": "None up to 923 K in RPBE. With shared crowding, 573 K. At 250 °C rev-vdW-DF2 favours solid C after Rh(C2H4)2Cp, by 0.81 eV an atom; and RhO2 after O3, by 1.24 eV an atom. The model keeps such atoms on top, for another dose to remove, so a real film may be less pure, or that solid. The precursor's carbon has no sink in the model's main runs, so any that stays shuts the face, and limits the growth by assumption. A lack of deposition by the precursor alone, or a window's upper end, is therefore no sign that it's stable. In the other limit, if its carbon can also become graphite with no barrier, which may be too easy, the precursor alone first goes on depositing at 350 °C in rev-vdW-DF2. Only bare C atoms and chains become graphite, so any other fragments can jam the face, and delay that by over 100 K.", "rev-vdW-DF2": 373.0, "r²SCAN+rVV10": 373.0, "optB88-vdW": 373.0}, {"member": "chd", "note": "None up to 923 K in rev-vdW-DF2, r²SCAN+rVV10, optB88-vdW and RPBE. The cycles already deposit from 323 K in optB88-vdW (solid C), and only the favouring of that solid keeps this from counting. How much of it would form wasn't calculated. The precursor's carbon has no sink in the model's main runs, so any that stays shuts the face, and limits the growth by assumption. A lack of deposition by the precursor alone, or a window's upper end, is therefore no sign that it's stable. In the other limit, if its carbon can also become graphite with no barrier, which may be too easy, the precursor alone first goes on depositing at 350 °C in rev-vdW-DF2. Only bare C atoms and chains become graphite, so any other fragments can jam the face, and delay that by over 100 K."}], "agreement": {"margin": 25.0, "all methods": {"on_each_member's_sign": {"agree": 16, "disagree": 0}, "on_each_pair's_order": {"agree": 76, "disagree": 8, "too_close_to_tell": 36}}, "r²SCAN+rVV10 against rev-vdW-DF2": {"on_each_member's_sign": {"agree": 16, "disagree": 0}, "on_each_pair's_order": {"agree": 78, "disagree": 4, "too_close_to_tell": 38}, "mean_difference": 10.9, "mean_absolute_difference_as_percent_of_the_mean_size": 11.7, "mean_absolute_difference_in_changes_between_members_as_percent_of_their_mean_size": 60.2}, "optB88-vdW against rev-vdW-DF2": {"on_each_member's_sign": {"agree": 16, "disagree": 0}, "on_each_pair's_order": {"agree": 96, "disagree": 0, "too_close_to_tell": 24}, "mean_difference": -3.12, "mean_absolute_difference_as_percent_of_the_mean_size": 1.2, "mean_absolute_difference_in_changes_between_members_as_percent_of_their_mean_size": 8.7}}}, {"quantity": "the width of the film's window of self-limited growth up to 400 °C, in K (25 for each temperature in it)", "methods_and_checks": ["Our own mean-field simulations of thermal ALD on one face of the film, every 25 °C from 50 to 650 °C, with rate constants from plane-wave DFT: rev-vdW-DF2's structures and vibrations, and each functional's single points. Doses are 10 Pa of the precursor for 2 s and 100 Pa of each co-reactant for 10 s. optB88-vdW is close kin to rev-vdW-DF2, and RPBE has no dispersion, which can give a molecule a false barrier to landing. The model has only the film's own surface and buries free carbon only where a quantity says so, so it can miss the decomposition that ends a real window. It assumes that by-products never return, so that an uphill cycle can run, that a dose of Si or B limits itself, and that just one layer of a compound film can react in a cycle, and mixes freely. It also assumes that H and a co-reactant's own species don't crowd the precursor's, though in DFT's layers they do. Many windows rest on that, so a note gives rev-vdW-DF2's value with shared crowding where it differs. Each cycle has its own list of steps, whose choice can change a carbon-bearing precursor's growth hundreds of times, and decide whether there is any. A full layer can jam, since a step's products need their whole size in it, which can give a false lack of growth. Growth can be very sensitive to those sizes: making one residue 7% smaller cut one cycle's a hundredfold, and giving fragments that differ only in H their own sizes, in place of one, moved some onsets by over 200 K, in several functionals alike. Growth counts as the film's where it's near its composition, the precursor doesn't go on depositing with its residues, and no one foreign solid stays favoured, with over one atom a nm² of its foreign elements on the face, through all the doses (in unlimited growth, the precursor's) of the last cycle, or of most of the last ones where they swing. One usually is after some dose, so a real film may be impure. Growth doesn't count as self-limited where a longer dose of the precursor, or of a co-reactant with Al or Zn, was found to raise the deposit steeply, to several layers. All four functionals put every checked deposition from a halide, a carbonyl or RuO4 too far uphill, by about half of its enthalpy's mean size, so a lack of growth, or etching, may be false even where they agree. This model missed our pass mark against published processes (70% of each outcome right, and temperatures within 50 K, better than guessing their median and 75% in order). So did an earlier version, whose cases guided its changes. It ran at its own doses, on flat faces, and is fitted to no case, but wasn't built blind to any. Growth counted, self-limited or not, at any temperature that the paper tried, unless one foreign solid stayed favoured. The figures are rev-vdW-DF2's. Its new cases are too few for a pass. Of 6 processes that grew the metal, it grew it in 3, but all of those are just old cases with one more dose. In 6 that grew an oxide or a nitride, it grew no metal, but nothing else either. For 7 precursors, its temperatures of decomposition were a mean 219 K from the published ones (42% of the absolute temperature; +162 K with its sign), or 120 K (23%; +40 K) if their carbon can become graphite, against 85 K for guessing their median. Many of the published ones are only upper bounds, and one is disputed. On the old cases, which are no test of the changes, it grew the metal in 19 of the 24 that did (RPBE in 4, and rev-vdW-DF2 in 2 if every adsorbate crowds every other), and wrongly in 3 of the 11 that didn't. It was off by 78 K (16%; +58 K) in 18 lowest reported temperatures of growth, against 47 K for guessing, and by 267 K (50%; +255 K) in 8 of decomposition, or 126 K (24%; +37 K) with graphite, against 86 K. Temperatures outside 50 to 650 °C count as those ends, and without graphite 9 of the 15 precursors didn't decompose below 650 °C. Most of the processes that grew the metal burn the ligands of Ru, Rh or Ir, and none confirms the model's growth from a chloride, or of a silicide or an aluminide. The model also missed our pass mark on published processes for Co, Cu, Ni, Pt, W and four nitrides, with no silicide or aluminide among them. They were listed beforehand, but the model was then changed after runs on closely related cycles, and a few weren't calculated. In rev-vdW-DF2 it grew the metal in 13 of 15 that did (7 if every adsorbate crowds every other, and 4 in RPBE), though two of those were only a Cu precursor's own decomposition. The count stayed at 13 until more of nitrogen's steps were added, which made it 14, but that came after these results had been seen, so the gain is no test. It grew the metal in just 2 of 12 more that had been set aside as poorer tests. It grew a conducting nitride in 2 of 10 that did, and only from 450 °C. Of 28 that gave an oxide, another nitride or nothing, it wrongly grew the conductor in 11 (4 with that crowding), and nothing in 14. With O₂ or O₃ as the only co-reactant, all 12 processes of Co, Cu, Ni and W really gave oxides, but it gave the metal in 7. It was off by a mean 122 K (23% of the absolute temperature; +89 K with its sign) in 11 lowest reported temperatures of growth, most of all on the nitrides, against 79 K for guessing their median. In 11 temperatures of decomposition, many only bounds and none on Cu or Ni, it was off by 264 K (51%; +264 K), or 135 K (26%; +84 K) with graphite, against 66 K. Those figures count as 650 °C the 2 that didn't grow below that, and the 7 that didn't decompose (1 with graphite)."], "members": [{"member": "(CH3)2NNH2", "note": "The precursor's carbon has no sink in the model's main runs, so any that stays shuts the face, and limits the growth by assumption. A lack of deposition by the precursor alone, or a window's upper end, is therefore no sign that it's stable. In the other limit, if its carbon can also become graphite with no barrier, which may be too easy, the precursor alone first goes on depositing at 350 °C in rev-vdW-DF2. Only bare C atoms and chains become graphite, so any other fragments can jam the face, and delay that by over 100 K.", "rev-vdW-DF2": 0.0, "r²SCAN+rVV10": 0.0, "optB88-vdW": 0.0, "RPBE": 0.0}, {"member": "(CH3)3CNH2", "note": "The precursor's carbon has no sink in the model's main runs, so any that stays shuts the face, and limits the growth by assumption. A lack of deposition by the precursor alone, or a window's upper end, is therefore no sign that it's stable. In the other limit, if its carbon can also become graphite with no barrier, which may be too easy, the precursor alone first goes on depositing at 350 °C in rev-vdW-DF2. Only bare C atoms and chains become graphite, so any other fragments can jam the face, and delay that by over 100 K.", "rev-vdW-DF2": 0.0, "r²SCAN+rVV10": 0.0, "optB88-vdW": 0.0, "RPBE": 0.0}, {"member": "CH3CH(CH3)OH", "note": "The precursor's carbon has no sink in the model's main runs, so any that stays shuts the face, and limits the growth by assumption. A lack of deposition by the precursor alone, or a window's upper end, is therefore no sign that it's stable. In the other limit, if its carbon can also become graphite with no barrier, which may be too easy, the precursor alone first goes on depositing at 350 °C in rev-vdW-DF2. Only bare C atoms and chains become graphite, so any other fragments can jam the face, and delay that by over 100 K.", "rev-vdW-DF2": 0.0, "r²SCAN+rVV10": 0.0, "optB88-vdW": 0.0, "RPBE": 0.0}, {"member": "CH3CH2I and then H2", "note": "With shared crowding, 100 K. The precursor's own deposition leaves 75 K of rev-vdW-DF2's window if its carbon can also become graphite with no barrier. At 350 °C rev-vdW-DF2 favours solid C after Rh(C2H4)2Cp, by 0.92 eV an atom; and C after CH3CH2I, by 0.84 eV an atom. The model keeps such atoms on top, for another dose to remove, so a real film may be less pure, or that solid. The precursor's carbon has no sink in the model's main runs, so any that stays shuts the face, and limits the growth by assumption. A lack of deposition by the precursor alone, or a window's upper end, is therefore no sign that it's stable. In the other limit, if its carbon can also become graphite with no barrier, which may be too easy, the precursor alone first goes on depositing at 350 °C in rev-vdW-DF2. Only bare C atoms and chains become graphite, so any other fragments can jam the face, and delay that by over 100 K. At 200 °C in r²SCAN+rVV10 the cycles don't settle, but swing, and their mean is given. Such swings need the model's uniform layer, and may not be real.", "rev-vdW-DF2": 125.0, "r²SCAN+rVV10": 225.0, "optB88-vdW": 125.0, "RPBE": 0.0}, {"member": "CH3CH2OH", "note": "The precursor's carbon has no sink in the model's main runs, so any that stays shuts the face, and limits the growth by assumption. A lack of deposition by the precursor alone, or a window's upper end, is therefore no sign that it's stable. In the other limit, if its carbon can also become graphite with no barrier, which may be too easy, the precursor alone first goes on depositing at 350 °C in rev-vdW-DF2. Only bare C atoms and chains become graphite, so any other fragments can jam the face, and delay that by over 100 K.", "rev-vdW-DF2": 0.0, "r²SCAN+rVV10": 0.0, "optB88-vdW": 0.0, "RPBE": 0.0}, {"member": "CH3OH", "note": "The precursor's carbon has no sink in the model's main runs, so any that stays shuts the face, and limits the growth by assumption. A lack of deposition by the precursor alone, or a window's upper end, is therefore no sign that it's stable. In the other limit, if its carbon can also become graphite with no barrier, which may be too easy, the precursor alone first goes on depositing at 350 °C in rev-vdW-DF2. Only bare C atoms and chains become graphite, so any other fragments can jam the face, and delay that by over 100 K.", "rev-vdW-DF2": 0.0, "r²SCAN+rVV10": 0.0, "optB88-vdW": 0.0, "RPBE": 0.0}, {"member": "H2", "note": "With shared crowding, 100 K. The precursor's own deposition leaves 75 K of rev-vdW-DF2's window if its carbon can also become graphite with no barrier. At 350 °C rev-vdW-DF2 favours solid C after Rh(C2H4)2Cp, by 0.92 eV an atom. The model keeps such atoms on top, for another dose to remove, so a real film may be less pure, or that solid. The precursor's carbon has no sink in the model's main runs, so any that stays shuts the face, and limits the growth by assumption. A lack of deposition by the precursor alone, or a window's upper end, is therefore no sign that it's stable. In the other limit, if its carbon can also become graphite with no barrier, which may be too easy, the precursor alone first goes on depositing at 350 °C in rev-vdW-DF2. Only bare C atoms and chains become graphite, so any other fragments can jam the face, and delay that by over 100 K. At 200 °C in r²SCAN+rVV10 the cycles don't settle, but swing, and their mean is given. Such swings need the model's uniform layer, and may not be real.", "rev-vdW-DF2": 125.0, "r²SCAN+rVV10": 225.0, "optB88-vdW": 125.0, "RPBE": 0.0}, {"member": "H2O", "note": "With shared crowding, 0 K. The precursor's own deposition leaves 0 K of rev-vdW-DF2's window if its carbon can also become graphite with no barrier. At 400 °C rev-vdW-DF2 favours solid C after Rh(C2H4)2Cp, by 0.82 eV an atom. The model keeps such atoms on top, for another dose to remove, so a real film may be less pure, or that solid. The precursor's carbon has no sink in the model's main runs, so any that stays shuts the face, and limits the growth by assumption. A lack of deposition by the precursor alone, or a window's upper end, is therefore no sign that it's stable. In the other limit, if its carbon can also become graphite with no barrier, which may be too easy, the precursor alone first goes on depositing at 350 °C in rev-vdW-DF2. Only bare C atoms and chains become graphite, so any other fragments can jam the face, and delay that by over 100 K. At 350 °C in rev-vdW-DF2; 375 °C in r²SCAN+rVV10 the cycles don't settle, but swing, and their mean is given. Such swings need the model's uniform layer, and may not be real.", "rev-vdW-DF2": 50.0, "r²SCAN+rVV10": 25.0, "optB88-vdW": 50.0, "RPBE": 0.0}, {"member": "H2O2", "note": "With shared crowding, 0 K. The precursor's own deposition leaves 175 K of rev-vdW-DF2's window if its carbon can also become graphite with no barrier. At 300 °C rev-vdW-DF2 favours solid C after Rh(C2H4)2Cp, by 0.68 eV an atom; and RhO2 after H2O2, by 0.09 eV an atom. The model keeps such atoms on top, for another dose to remove, so a real film may be less pure, or that solid. Its outcome depends on steps whose tops weren't found. The precursor's carbon has no sink in the model's main runs, so any that stays shuts the face, and limits the growth by assumption. A lack of deposition by the precursor alone, or a window's upper end, is therefore no sign that it's stable. In the other limit, if its carbon can also become graphite with no barrier, which may be too easy, the precursor alone first goes on depositing at 350 °C in rev-vdW-DF2. Only bare C atoms and chains become graphite, so any other fragments can jam the face, and delay that by over 100 K.", "rev-vdW-DF2": 225.0, "r²SCAN+rVV10": 150.0, "optB88-vdW": 225.0, "RPBE": 0.0}, {"member": "HCHO", "note": "The precursor's carbon has no sink in the model's main runs, so any that stays shuts the face, and limits the growth by assumption. A lack of deposition by the precursor alone, or a window's upper end, is therefore no sign that it's stable. In the other limit, if its carbon can also become graphite with no barrier, which may be too easy, the precursor alone first goes on depositing at 350 °C in rev-vdW-DF2. Only bare C atoms and chains become graphite, so any other fragments can jam the face, and delay that by over 100 K.", "rev-vdW-DF2": 0.0, "r²SCAN+rVV10": 0.0, "optB88-vdW": 0.0, "RPBE": 0.0}, {"member": "HCOOH", "note": "The precursor's carbon has no sink in the model's main runs, so any that stays shuts the face, and limits the growth by assumption. A lack of deposition by the precursor alone, or a window's upper end, is therefore no sign that it's stable. In the other limit, if its carbon can also become graphite with no barrier, which may be too easy, the precursor alone first goes on depositing at 350 °C in rev-vdW-DF2. Only bare C atoms and chains become graphite, so any other fragments can jam the face, and delay that by over 100 K.", "rev-vdW-DF2": 0.0, "r²SCAN+rVV10": 0.0, "optB88-vdW": 0.0, "RPBE": 0.0}, {"member": "HI and then H2", "note": "With shared crowding, 75 K. The precursor's own deposition leaves 75 K of rev-vdW-DF2's window if its carbon can also become graphite with no barrier. At 350 °C rev-vdW-DF2 favours solid C after Rh(C2H4)2Cp, by 0.92 eV an atom; and C after HI, by 0.52 eV an atom. The model keeps such atoms on top, for another dose to remove, so a real film may be less pure, or that solid. The precursor's carbon has no sink in the model's main runs, so any that stays shuts the face, and limits the growth by assumption. A lack of deposition by the precursor alone, or a window's upper end, is therefore no sign that it's stable. In the other limit, if its carbon can also become graphite with no barrier, which may be too easy, the precursor alone first goes on depositing at 350 °C in rev-vdW-DF2. Only bare C atoms and chains become graphite, so any other fragments can jam the face, and delay that by over 100 K. At 200 °C in r²SCAN+rVV10 the cycles don't settle, but swing, and their mean is given. Such swings need the model's uniform layer, and may not be real.", "rev-vdW-DF2": 125.0, "r²SCAN+rVV10": 225.0, "optB88-vdW": 125.0, "RPBE": 0.0}, {"member": "N2H4", "note": "With shared crowding, 0 K. The precursor's own deposition leaves 25 K of rev-vdW-DF2's window if its carbon can also become graphite with no barrier. At 375 °C rev-vdW-DF2 favours solid C after Rh(C2H4)2Cp, by 0.81 eV an atom. The model keeps such atoms on top, for another dose to remove, so a real film may be less pure, or that solid. The precursor's carbon has no sink in the model's main runs, so any that stays shuts the face, and limits the growth by assumption. A lack of deposition by the precursor alone, or a window's upper end, is therefore no sign that it's stable. In the other limit, if its carbon can also become graphite with no barrier, which may be too easy, the precursor alone first goes on depositing at 350 °C in rev-vdW-DF2. Only bare C atoms and chains become graphite, so any other fragments can jam the face, and delay that by over 100 K. At 350 °C in optB88-vdW the cycles don't settle, but swing, and their mean is given. Such swings need the model's uniform layer, and may not be real.", "rev-vdW-DF2": 75.0, "r²SCAN+rVV10": 50.0, "optB88-vdW": 50.0, "RPBE": 0.0}, {"member": "N2O", "note": "With shared crowding, 25 K. The precursor's own deposition leaves 100 K of rev-vdW-DF2's window if its carbon can also become graphite with no barrier. At 350 °C rev-vdW-DF2 favours solid C after Rh(C2H4)2Cp, by 0.72 eV an atom; and RhO2 after N2O, by 0.07 eV an atom. The model keeps such atoms on top, for another dose to remove, so a real film may be less pure, or that solid. The precursor's carbon has no sink in the model's main runs, so any that stays shuts the face, and limits the growth by assumption. A lack of deposition by the precursor alone, or a window's upper end, is therefore no sign that it's stable. In the other limit, if its carbon can also become graphite with no barrier, which may be too easy, the precursor alone first goes on depositing at 350 °C in rev-vdW-DF2. Only bare C atoms and chains become graphite, so any other fragments can jam the face, and delay that by over 100 K.", "rev-vdW-DF2": 150.0, "r²SCAN+rVV10": 100.0, "optB88-vdW": 175.0, "RPBE": 0.0}, {"member": "NH3", "note": "With shared crowding, 0 K. The precursor's own deposition leaves 0 K of rev-vdW-DF2's window if its carbon can also become graphite with no barrier. At 400 °C rev-vdW-DF2 favours solid C after Rh(C2H4)2Cp, by 0.85 eV an atom. The model keeps such atoms on top, for another dose to remove, so a real film may be less pure, or that solid. The precursor's carbon has no sink in the model's main runs, so any that stays shuts the face, and limits the growth by assumption. A lack of deposition by the precursor alone, or a window's upper end, is therefore no sign that it's stable. In the other limit, if its carbon can also become graphite with no barrier, which may be too easy, the precursor alone first goes on depositing at 350 °C in rev-vdW-DF2. Only bare C atoms and chains become graphite, so any other fragments can jam the face, and delay that by over 100 K. At 350 °C in rev-vdW-DF2 the cycles don't settle, but swing, and their mean is given. Such swings need the model's uniform layer, and may not be real.", "rev-vdW-DF2": 50.0, "r²SCAN+rVV10": 25.0, "optB88-vdW": 50.0, "RPBE": 0.0}, {"member": "NH3 and then H2", "note": "With shared crowding, 100 K. The precursor's own deposition leaves 75 K of rev-vdW-DF2's window if its carbon can also become graphite with no barrier. At 350 °C rev-vdW-DF2 favours solid C after Rh(C2H4)2Cp, by 0.92 eV an atom; and C after NH3, by 0.55 eV an atom. The model keeps such atoms on top, for another dose to remove, so a real film may be less pure, or that solid. The precursor's carbon has no sink in the model's main runs, so any that stays shuts the face, and limits the growth by assumption. A lack of deposition by the precursor alone, or a window's upper end, is therefore no sign that it's stable. In the other limit, if its carbon can also become graphite with no barrier, which may be too easy, the precursor alone first goes on depositing at 350 °C in rev-vdW-DF2. Only bare C atoms and chains become graphite, so any other fragments can jam the face, and delay that by over 100 K. At 200 °C in r²SCAN+rVV10 the cycles don't settle, but swing, and their mean is given. Such swings need the model's uniform layer, and may not be real.", "rev-vdW-DF2": 125.0, "r²SCAN+rVV10": 225.0, "optB88-vdW": 125.0, "RPBE": 0.0}, {"member": "O2", "note": "With shared crowding, 25 K. The precursor's own deposition leaves 225 K of rev-vdW-DF2's window if its carbon can also become graphite with no barrier. At 275 °C rev-vdW-DF2 favours solid C after Rh(C2H4)2Cp, by 0.69 eV an atom; and RhO2 after O2, by 0.39 eV an atom. The model keeps such atoms on top, for another dose to remove, so a real film may be less pure, or that solid. The precursor's carbon has no sink in the model's main runs, so any that stays shuts the face, and limits the growth by assumption. A lack of deposition by the precursor alone, or a window's upper end, is therefore no sign that it's stable. In the other limit, if its carbon can also become graphite with no barrier, which may be too easy, the precursor alone first goes on depositing at 350 °C in rev-vdW-DF2. Only bare C atoms and chains become graphite, so any other fragments can jam the face, and delay that by over 100 K. RhO2 leaves as fast as its vapour pressure in the model allows at 350 to 400 °C in RPBE. That rate is an upper bound, and the pressure can be several powers of ten off, so any etching, onset or end of growth there is unsure. Up to 400 °C the film is etched as RhO2 in only some functionals (375 to 400 °C in RPBE), so that may be their error. At 375 °C that gas's vapour pressure is about 1e-17 Pa in rev-vdW-DF2, 1e-23 Pa in r²SCAN+rVV10, 1e-18 Pa in optB88-vdW and 1e-5 Pa in RPBE.", "rev-vdW-DF2": 275.0, "r²SCAN+rVV10": 200.0, "optB88-vdW": 275.0, "RPBE": 0.0}, {"member": "O2 and then CH3OH", "note": "With shared crowding, 25 K. The precursor's own deposition leaves 250 K of rev-vdW-DF2's window if its carbon can also become graphite with no barrier. At 275 °C rev-vdW-DF2 favours solid C after Rh(C2H4)2Cp, by 0.77 eV an atom; and RhO2 after O2, by 0.39 eV an atom; and C after CH3OH, by 0.21 eV an atom. The model keeps such atoms on top, for another dose to remove, so a real film may be less pure, or that solid. Its outcome depends on steps whose tops weren't found. The precursor's carbon has no sink in the model's main runs, so any that stays shuts the face, and limits the growth by assumption. A lack of deposition by the precursor alone, or a window's upper end, is therefore no sign that it's stable. In the other limit, if its carbon can also become graphite with no barrier, which may be too easy, the precursor alone first goes on depositing at 350 °C in rev-vdW-DF2. Only bare C atoms and chains become graphite, so any other fragments can jam the face, and delay that by over 100 K. RhO2 leaves as fast as its vapour pressure in the model allows at 350 to 400 °C in RPBE. That rate is an upper bound, and the pressure can be several powers of ten off, so any etching, onset or end of growth there is unsure. Up to 400 °C the film is etched as RhO2 in only some functionals (375 to 400 °C in RPBE), so that may be their error. At 375 °C that gas's vapour pressure is about 1e-17 Pa in rev-vdW-DF2, 1e-23 Pa in r²SCAN+rVV10, 1e-18 Pa in optB88-vdW and 1e-5 Pa in RPBE.", "rev-vdW-DF2": 300.0, "r²SCAN+rVV10": 200.0, "optB88-vdW": 300.0, "RPBE": 0.0}, {"member": "O2 and then H2", "note": "With shared crowding, 150 K. The precursor's own deposition leaves 275 K of rev-vdW-DF2's window if its carbon can also become graphite with no barrier. At 250 °C rev-vdW-DF2 favours solid C after Rh(C2H4)2Cp, by 0.81 eV an atom; and RhO2 after O2, by 0.38 eV an atom. The model keeps such atoms on top, for another dose to remove, so a real film may be less pure, or that solid. The precursor's carbon has no sink in the model's main runs, so any that stays shuts the face, and limits the growth by assumption. A lack of deposition by the precursor alone, or a window's upper end, is therefore no sign that it's stable. In the other limit, if its carbon can also become graphite with no barrier, which may be too easy, the precursor alone first goes on depositing at 350 °C in rev-vdW-DF2. Only bare C atoms and chains become graphite, so any other fragments can jam the face, and delay that by over 100 K. RhO2 leaves as fast as its vapour pressure in the model allows at 350 to 400 °C in RPBE. That rate is an upper bound, and the pressure can be several powers of ten off, so any etching, onset or end of growth there is unsure. Up to 400 °C the film is etched as RhO2 in only some functionals (375 to 400 °C in RPBE), so that may be their error. At 375 °C that gas's vapour pressure is about 1e-17 Pa in rev-vdW-DF2, 1e-23 Pa in r²SCAN+rVV10, 1e-18 Pa in optB88-vdW and 1e-5 Pa in RPBE.", "rev-vdW-DF2": 325.0, "r²SCAN+rVV10": 300.0, "optB88-vdW": 325.0, "RPBE": 0.0}, {"member": "O2 and then NH3", "note": "With shared crowding, 50 K. The precursor's own deposition leaves 225 K of rev-vdW-DF2's window if its carbon can also become graphite with no barrier. At 275 °C rev-vdW-DF2 favours solid C after Rh(C2H4)2Cp, by 0.69 eV an atom; and RhO2 after O2, by 0.39 eV an atom; and RhO2 after NH3, by 0.39 eV an atom. The model keeps such atoms on top, for another dose to remove, so a real film may be less pure, or that solid. The precursor's carbon has no sink in the model's main runs, so any that stays shuts the face, and limits the growth by assumption. A lack of deposition by the precursor alone, or a window's upper end, is therefore no sign that it's stable. In the other limit, if its carbon can also become graphite with no barrier, which may be too easy, the precursor alone first goes on depositing at 350 °C in rev-vdW-DF2. Only bare C atoms and chains become graphite, so any other fragments can jam the face, and delay that by over 100 K. RhO2 leaves as fast as its vapour pressure in the model allows at 350 to 400 °C in RPBE. That rate is an upper bound, and the pressure can be several powers of ten off, so any etching, onset or end of growth there is unsure. Up to 400 °C the film is etched as RhO2 in only some functionals (375 to 400 °C in RPBE), so that may be their error. At 375 °C that gas's vapour pressure is about 1e-17 Pa in rev-vdW-DF2, 1e-23 Pa in r²SCAN+rVV10, 1e-18 Pa in optB88-vdW and 1e-5 Pa in RPBE.", "rev-vdW-DF2": 275.0, "r²SCAN+rVV10": 200.0, "optB88-vdW": 300.0, "RPBE": 0.0}, {"member": "O3", "note": "With shared crowding, 0 K. The precursor's own deposition leaves 225 K of rev-vdW-DF2's window if its carbon can also become graphite with no barrier. At 275 °C rev-vdW-DF2 favours solid C after Rh(C2H4)2Cp, by 0.69 eV an atom; and RhO2 after O3, by 1.21 eV an atom. The model keeps such atoms on top, for another dose to remove, so a real film may be less pure, or that solid. Its outcome depends on steps whose tops weren't found. The precursor's carbon has no sink in the model's main runs, so any that stays shuts the face, and limits the growth by assumption. A lack of deposition by the precursor alone, or a window's upper end, is therefore no sign that it's stable. In the other limit, if its carbon can also become graphite with no barrier, which may be too easy, the precursor alone first goes on depositing at 350 °C in rev-vdW-DF2. Only bare C atoms and chains become graphite, so any other fragments can jam the face, and delay that by over 100 K. RhO2 leaves as fast as its vapour pressure in the model allows at 350 °C in RPBE. That rate is an upper bound, and the pressure can be several powers of ten off, so any etching, onset or end of growth there is unsure.", "rev-vdW-DF2": 275.0, "r²SCAN+rVV10": 225.0, "optB88-vdW": 275.0, "RPBE": 0.0}, {"member": "O3 and then H2", "note": "With shared crowding, 125 K. The precursor's own deposition leaves 275 K of rev-vdW-DF2's window if its carbon can also become graphite with no barrier. At 250 °C rev-vdW-DF2 favours solid C after Rh(C2H4)2Cp, by 0.81 eV an atom; and RhO2 after O3, by 1.24 eV an atom. The model keeps such atoms on top, for another dose to remove, so a real film may be less pure, or that solid. The precursor's carbon has no sink in the model's main runs, so any that stays shuts the face, and limits the growth by assumption. A lack of deposition by the precursor alone, or a window's upper end, is therefore no sign that it's stable. In the other limit, if its carbon can also become graphite with no barrier, which may be too easy, the precursor alone first goes on depositing at 350 °C in rev-vdW-DF2. Only bare C atoms and chains become graphite, so any other fragments can jam the face, and delay that by over 100 K.", "rev-vdW-DF2": 325.0, "r²SCAN+rVV10": 325.0, "optB88-vdW": 325.0, "RPBE": 0.0}, {"member": "chd", "note": "The precursor's carbon has no sink in the model's main runs, so any that stays shuts the face, and limits the growth by assumption. A lack of deposition by the precursor alone, or a window's upper end, is therefore no sign that it's stable. In the other limit, if its carbon can also become graphite with no barrier, which may be too easy, the precursor alone first goes on depositing at 350 °C in rev-vdW-DF2. Only bare C atoms and chains become graphite, so any other fragments can jam the face, and delay that by over 100 K.", "rev-vdW-DF2": 0.0, "r²SCAN+rVV10": 0.0, "optB88-vdW": 0.0, "RPBE": 0.0}], "agreement": {"margin": 25.0, "all methods but RPBE": {"on_each_member's_sign": {"agree": 13, "disagree": 0, "too_close_to_tell": 10}, "on_each_pair's_order": {"agree": 165, "disagree": 8, "too_close_to_tell": 80}}, "all methods": {"on_each_member's_sign": {"agree": 0, "disagree": 0, "too_close_to_tell": 23}, "on_each_pair's_order": {"agree": 0, "disagree": 8, "too_close_to_tell": 245}}, "r²SCAN+rVV10 against rev-vdW-DF2": {"on_each_member's_sign": {"agree": 13, "disagree": 0, "too_close_to_tell": 10}, "on_each_pair's_order": {"agree": 167, "disagree": 4, "too_close_to_tell": 82}, "mean_difference": -5.43, "mean_absolute_difference_as_percent_of_the_mean_size": 32.7, "mean_absolute_difference_in_changes_between_members_as_percent_of_their_mean_size": 45.4}, "optB88-vdW against rev-vdW-DF2": {"on_each_member's_sign": {"agree": 15, "disagree": 0, "too_close_to_tell": 8}, "on_each_pair's_order": {"agree": 201, "disagree": 0, "too_close_to_tell": 52}, "mean_difference": 1.09, "mean_absolute_difference_as_percent_of_the_mean_size": 2.7, "mean_absolute_difference_in_changes_between_members_as_percent_of_their_mean_size": 4.6}, "RPBE against rev-vdW-DF2": {"on_each_member's_sign": {"agree": 0, "disagree": 0, "too_close_to_tell": 23}, "on_each_pair's_order": {"agree": 0, "disagree": 0, "too_close_to_tell": 253}, "mean_difference": -123.0, "mean_absolute_difference_as_percent_of_the_mean_size": 100.0, "mean_absolute_difference_in_changes_between_members_as_percent_of_their_mean_size": 100.0}}}]}